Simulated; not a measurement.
{"property": "segregation of a dopant, solute or vacancy to a planar fault", "host": "ZnSe", "host_structure": "zinc-blende", "fault": "intrinsic stacking fault on (1 1 1)", "guest": "interstitial He, neutral", "series": ["Interstitials at the intrinsic stacking fault on (1 1 1) in zinc-blende ZnSe"], "definition": "A segregation energy is that of the cell with the guest at a site, less that with it at the reference, 11.9 Å from the fault's middle. A negative one means that the fault binds the guest. The record is for this charge alone, which needn't be the stable one.", "method": "r²SCAN, with plane waves and PAW, in a fixed periodic cell of 192 sites, in which the faults lie 26 Å apart and the guest 13.9 Å from its images. The learned potential PET-MAD, which knows no charge, relaxed 28 starts, in the empty spheres and bonds near the fault and far from it. r²SCAN relaxed every atom from 8 starts, among them the potential's lowest forms, shaken and without symmetry. The plane waves faded out smoothly about a cutoff of 450 eV, with Gaussian smearing of 0.01 eV, and energies are taken to zero width. The k-mesh was 2×2×1, shifted off Γ. The DFT code's search for lower electronic states ran on each final structure, and included magnetic ones. HSE06 and PBEsol repeated the main sites as single points on r²SCAN's structures, at 300 and 300 eV. The structures were scaled by 0.994 for PBEsol, which brings the pure host to that functional's own volume. There is no spin–orbit coupling, and no vibration or temperature. Neighbours are listed out to 2.99 Å, or to 1.22 times the nearest one's distance if that is more.", "known_errors": "No segregation energy has been checked against a measurement. Wider or longer cells moved ten guests' energies by 0.003 eV (3%) on average, and at most by 0.019. A search with about three times the starts, and harder shakes, changed one of 32 cases drawn at random by over 0.01 eV: an interstitial H, by 0.08. None of those guests had a lone pair.", "segregation_energy_on_the_lowest_site_found_in_the_fault's_own_layers_eV": {"r2SCAN": -0.14, "HSE06": -0.14, "PBEsol": -0.142}, "agreement": "The methods agree on the sign. They span 0.002, or 1% of their mean size.", "sites": [{"height_ang": -1.82, "segregation_energy_eV": {"r2SCAN": -0.14, "HSE06": -0.14, "PBEsol": -0.142}, "r2SCAN": {"neighbours_ang": "3 Zn at 2.591, 3 Se at 2.746, 3 Se at 2.975", "bader_charge_e": -0.06, "gap_on_a_mesh_that_misses_the_band_edges_eV": 2.63}}, {"height_ang": 4.51, "segregation_energy_eV": {"r2SCAN": 0.002}, "r2SCAN": {"neighbours_ang": "4 Zn at 2.510, 6 Se at 2.845", "bader_charge_e": -0.06, "gap_on_a_mesh_that_misses_the_band_edges_eV": 2.63}}, {"height_ang": -11.06, "segregation_energy_eV": {"r2SCAN": 0.258}, "r2SCAN": {"neighbours_ang": "4 Se at 2.525, 6 Zn at 2.837", "bader_charge_e": -0.07, "gap_on_a_mesh_that_misses_the_band_edges_eV": 2.63}}, {"height_ang": -11.87, "role": "the reference", "stands_at_eV": 0.0, "r2SCAN": {"neighbours_ang": "4 Zn at 2.509, 6 Se at 2.845", "bader_charge_e": -0.06, "gap_on_a_mesh_that_misses_the_band_edges_eV": 2.64}}], "relaxation_volume_at_the_reference_from_the_cell's_pressure_r2SCAN_ang3": 4.4, "clean_fault_r2SCAN": {"energy_mJ_per_m2": 18.9, "expansion_along_the_normal_ang": 0.024, "volume_for_each_site_ang3": 22.77}, "perfect_crystal_r2SCAN": {"space_group": "F-43m (216)", "unstrained_cell_to_which_the_indices_refer": {"a_ang": 5.667, "b_ang": 5.667, "c_ang": 5.667, "alpha": 90.0, "beta": 90.0, "gamma": 90.0}, "bulk_modulus_at_fixed_shape_and_sites_GPa": 65, "unstrained_gap_eV": 1.88}, "structures_r2SCAN": {"about": "The atoms are those nearest the guest, in Å from it, with z along the fault's normal.", "cell_ang": [[12.021, -6.94, 0.0], [0.0, 13.88, 0.0], [0.0, 0.0, 26.197]], "at_a_height_of_-1.82_ang": ["He 0.000 0.000 0.000", "Zn -2.046 1.182 -1.063", "Zn 2.046 1.181 -1.063", "Zn 0.000 -2.363 -1.063", "Se -2.038 1.176 1.416", "Se 2.038 1.177 1.416", "Se 0.000 -2.353 1.416", "Se 0.000 2.313 -1.871", "Se -2.003 -1.157 -1.871", "Se 2.003 -1.157 -1.871", "Zn 0.000 2.308 2.223", "Zn -1.999 -1.154 2.223", "Zn 1.998 -1.154 2.223"], "at_the_reference": ["He 0.000 0.000 0.000", "Zn 0.000 0.000 2.509", "Zn -2.048 1.182 -0.837", "Zn 0.000 -2.365 -0.837", "Zn 2.048 1.183 -0.837", "Se -2.012 1.162 1.642", "Se 0.000 -2.323 1.642", "Se 2.012 1.162 1.642", "Se -2.011 -1.161 -1.645", "Se 0.000 2.322 -1.645", "Se 2.011 -1.161 -1.645"]}, "run_times": ["r²SCAN relaxation of the perfect crystal, in the DFT code (2 atoms): 9 s on 8 vCPUs (AMD EPYC).", "r²SCAN relaxation of a fault, with single points of it and of the perfect crystal, in the DFT code (16 atoms): 96 s on 16 vCPUs (AMD EPYC).", "a search of a guest's sites and forms on the learned potential PET-MAD (192 atoms): 171 s on 16 vCPUs (Intel Xeon).", "r²SCAN runs of the wide cell without a guest, in the DFT code, 2 runs (192 atoms): 88 to 373 s each on 16 vCPUs (AMD EPYC, Intel Xeon).", "r²SCAN relaxation and single point of a guest at one site, in the DFT code, 8 runs (193 atoms): 576 to 1,651 s each on 16 vCPUs (AMD EPYC, Intel Xeon).", "HSE06 single points on r²SCAN's structures, in the DFT code (193 atoms): 1,448 s on 32 vCPUs (AMD EPYC).", "PBEsol search for the perfect crystal's volume, in the DFT code (2 atoms): 4 s on 8 vCPUs (AMD EPYC).", "PBEsol single points on r²SCAN's structures, in the DFT code, 2 runs (193 atoms): 261 to 310 s each on 16 vCPUs (AMD EPYC, Intel Xeon)."]}